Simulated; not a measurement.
{"property": "binding of a point defect to a dislocation", "host": "Au", "host_structure": "fcc", "dislocation": "1/2⟨110⟩ edge dislocation", "burgers_vector": "1/2⟨110⟩, 2.89 Å long", "line": "⟨112⟩", "glide_plane": "{111}", "defect": "Ge in place of Au", "series": ["Substitutes for Au, and its vacancy, at the 1/2⟨110⟩ edge dislocation in Au, by defect", "Ge in place of Au at the dislocations of Au, by dislocation", "Substitutional Ge at the 1/2⟨110⟩ edge dislocation in fcc elements, by host"], "definition": "The defect's energy in the perfect crystal less that at its best place found at the core, each over the same cell without it, so that a positive value means attraction. The defect is defined by the atoms added and removed, and may take any shape.", "cell": "A periodic cell of 744 atoms, 10.0 Å long along the line, has two straight dislocations of opposite sign. Each lies 26 Å from the nearest other, and the cell was strained to cancel its mean normal stresses across the line, which leaves shear stresses of up to 0.5 GPa. Like dislocations repeat every 45 Å on a glide plane, which makes a split or spread core narrower than a lone one. One dislocation takes the defect.", "method": "Plane-wave PAW DFT in our DFT code, at 0 K, with no vibrations or spin–orbit coupling. Every run has a cutoff of 330 eV (the middle of its fade, and below the program's default for many elements), with our DFT code's larger frozen core for Au, and Gaussian smearing of 0.25 eV. PBEsol relaxed the structures, at its own lattice. The values in r²SCAN and RPBE are single points on those, scaled to each one's own volume. Each supercell's energy follows our DFT code's search for lower electronic states, magnetic ones included. The reference is a perfect supercell of 288 atoms with the same length along the line. Forces are under 0.02 eV/Å, with the atoms over 12 Å across the line from the defect held, on a 1×1×2 k-mesh that is shifted by a quarter step. Half-shifted meshes of 2×2×6 and 3×3×6 in the two cells, run from the same moments with no new search, change PBEsol's binding by +0.07 eV, which is added to each method's value. They also decide between places within 0.08 eV.", "search": "At the core the learned potential PET-MAD made 38 relaxations, from unlike sites and from random leaps. DFT relaxed 4 structures: the lowest of those and some sites picked for their strain or bonding. The perfect crystal was searched likewise, with 1 in DFT.", "known_errors": "This kind of calculation narrowly missed its check against measurements. r²SCAN gave 9 of 13 bindings within a factor of 1.5 (median error 18%), while H in Al, N in Fe, O in Ta and Ag in Al were 36 to 70% too weak. Differences between like cases had 13 of 16 signs right, but a median error of 53%, where 50% was allowed. That covers only the hosts Al, Fe, Ni, Cu, Ag, Ta and W. In a test with embedded-atom potentials, this cell bound a vacancy 16% more strongly in Al and 26% more strongly in Cu than a cell over twice as wide. In 5 DFT repeats, a line at least half as long again changed the binding by 0.015 eV (3%) on average. In 11 random cases, a search twice as wide and from another seed changed none by over 0.03 eV (3%). On nine bindings in Al, Cu, Mo and W, eight of them in smaller cells, r²SCAN in VASP differed by 0.012 eV (2%) on average, and by at most 0.035 eV (9%). On 27 in Al, Nb and Ta it differed by 0.029 eV (4%) on average, and most for Fe, whose moments differed too: by 0.12 eV (14%) in Ta, and by 0.23 eV in Nb, where our DFT code found no binding. In 58 tests of r²SCAN, PBEsol and RPBE on small cells, these settings gave forces within 0.5% of those at 600 eV with the default cores.", "doubts": ["Some of these results are doubtful; see the notes after them."], "binding_energy_eV": {"PBEsol": 0.16, "r²SCAN": 0.2, "RPBE": 0.18}, "agreement": "All find attraction. They span 0.04 eV, or 22% of their mean size.", "by_place": {"about": "PBEsol's binding at each unlike place that it relaxed, on the relaxations' mesh, plus the finer meshes' change of the best place's binding. So the other rows can be 0.1 eV off.", "columns": ["x from the core's middle (Å)", "y", "the clean site's volume (% over the crystal's)", "nearest atoms", "binding (eV)"], "rows": [[-4.6, 1.6, 5.3, "12 Au at 2.72–3.26 Å", 0.16], [-4.2, -0.8, -1.4, "11 Au at 2.69–3.04 Å", 0.15], [-5.6, -0.8, -1.3, "11 Au at 2.69–3.03 Å", 0.14], [15.3, -0.4, 0.0, "12 Au at 2.83–2.91 Å", -0.01, "between the dislocations"]]}, "structures_in_PBEsol": {"about": "Of the main states. Atoms are given in Å from the guest, with z along the line, and at the core y normal to {111}. The crystal's nearest neighbours are 2.89 Å apart. A Löwdin charge depends on its basis, and suits only a comparison of the two places.", "clean_core": {"atoms_unlike_the_crystal's_by_common_neighbour_analysis_in_5.00_ang_of_line": {"hcp": 10, "other": 9}}, "at_the_core": {"ang_from_the_core's_middle": 4.9, "side": "away from the extra half-plane (stretched)", "clean_site's_Voronoi_volume_percent_over_the_crystal's": 5.3, "nearest_atoms": "12 Au at 2.72–3.26 Å", "ang_off_its_site": 0.15, "host_atoms_that_moved_over_0.3_bonds": 0, "Lowdin_charge_e": -0.72, "moment_added_to_the_cell_muB": 0.0, "atoms": ["Ge 0.00 0.00 0.00", "Au 1.50 2.16 0.69", "Au 0.38 -2.35 -1.39", "Au -1.57 2.22 0.61", "Au -0.97 -2.39 1.16", "Au -0.06 2.18 -1.84", "Au -1.68 0.00 2.38", "Au 1.51 -0.06 2.51", "Au 1.51 -0.04 -2.55", "Au 3.09 -0.07 0.02", "Au -1.70 -0.01 -2.65", "Au 1.80 -2.47 1.04", "Au -3.25 0.05 -0.19", "Au -2.37 -2.40 -1.27", "Au -0.04 2.21 3.17", "Au 3.04 2.19 -1.79", "Au 3.15 -2.42 -1.52", "Au -3.10 2.32 -1.90"]}, "in_the_perfect_crystal": {"nearest_atoms": "12 Au at 2.88–2.89 Å", "ang_off_its_site": 0.0, "host_atoms_that_moved_over_0.3_bonds": 0, "Lowdin_charge_e": -0.76, "moment_added_to_the_cell_muB": 0.0, "atoms": ["Ge 0.00 0.00 0.00", "Au 1.44 2.35 0.83", "Au -1.44 -2.35 -0.83", "Au -1.44 0.00 -2.50", "Au -1.44 2.35 0.83", "Au 1.44 0.00 2.50", "Au 1.44 -2.35 -0.83", "Au 2.89 0.00 0.00", "Au -2.89 0.00 0.00", "Au -1.44 0.00 2.50", "Au 1.44 0.00 -2.50", "Au 0.00 2.36 -1.67", "Au 0.00 -2.36 1.67", "Au 0.00 2.36 3.33", "Au 0.00 -2.36 -3.33", "Au 2.89 2.36 -1.67", "Au -2.88 -2.36 1.67", "Au -2.89 2.35 -1.67", "Au 2.89 -2.36 1.67"]}}, "notes_on_the_results": {"doubts": ["The other methods borrow the main one's correction for the k-mesh. For this guest their difference from it changes between perfect supercells, so their bindings may be a tenth or more off."]}, "run_times": ["PBEsol relaxation of the host alone in the dipole's cell, with a search for lower electronic states, in our DFT code (744 atoms): 308 s on one H100.", "a search of a defect's sites and shapes, with the learned potential PET-MAD, 2 runs (288 to 744 atoms): 176 to 217 s each on 16 vCPUs (AMD EPYC 9755).", "PBEsol relaxation of the defect in the dipole's cell, with a search for lower electronic states, in our DFT code, 4 runs (744 atoms): 244 to 254 s each on one H100.", "PBEsol single point of the host alone in the dipole's cell, on a finer mesh, in our DFT code (744 atoms): 249 s on one H100.", "PBEsol single point of the defect in the dipole's cell, on a finer mesh, in our DFT code, 3 runs (744 atoms): 151 to 254 s each on one H100.", "r²SCAN single point of the defect in the dipole's cell, with a search for lower electronic states, in our DFT code (744 atoms): 345 s on one H100.", "r²SCAN single point of the host alone in the dipole's cell, with a search for lower electronic states, in our DFT code (744 atoms): 338 s on one H100.", "RPBE single point of the defect in the dipole's cell, with a search for lower electronic states, in our DFT code (744 atoms): 221 s on one H100.", "RPBE single point of the host alone in the dipole's cell, with a search for lower electronic states, in our DFT code (744 atoms): 200 s on one H100.", "PBEsol relaxation of the host alone in the perfect supercell, with a search for lower electronic states, in our DFT code (288 atoms): 30 s on one H100.", "PBEsol relaxation of the defect in the perfect supercell, with a search for lower electronic states, in our DFT code (288 atoms): 37 s on one H100.", "PBEsol single point of the host alone in the perfect supercell, on a finer mesh, in our DFT code (288 atoms): 30 s on one H100.", "PBEsol single point of the defect in the perfect supercell, on a finer mesh, in our DFT code (288 atoms): 33 s on one H100.", "r²SCAN single point of the defect in the perfect supercell, with a search for lower electronic states, in our DFT code (288 atoms): 44 s on one H100.", "r²SCAN single point of the host alone in the perfect supercell, with a search for lower electronic states, in our DFT code (288 atoms): 42 s on one H100.", "RPBE single point of the defect in the perfect supercell, with a search for lower electronic states, in our DFT code (288 atoms): 30 s on one H100.", "RPBE single point of the host alone in the perfect supercell, with a search for lower electronic states, in our DFT code (288 atoms): 31 s on one H100."]}